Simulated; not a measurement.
{"formula": "Ca6AlN5", "space_group": "P6_3/mcm", "property": "effective masses", "method": {"name": "r²SCAN without spin–orbit coupling or phonons, as the bare bands' conductivity masses, averaged over each edge's carriers at 300 K", "program": "The DFT code and BoltzTraP2 26.3.1", "known_error": "In our tests against HSE06 with spin–orbit coupling, r²SCAN's mean masses were 8% off for the electrons of 12 semiconductors and 13% off for the holes of nine, which were mostly too light."}, "notes": ["A carrier's mass is the harmonic mean over directions.", "The distance to the next band is the least at one k-point, among the states within 0.1 eV of the edge."], "values": {"electron_mass_mₑ": 0.4, "electron_masses_by_direction_mₑ": {"in the ab plane": 0.45, "along c": 0.33}, "electron_density_of_states_mass_mₑ": 0.39, "effective_density_of_conduction_states_at_300_K_per_cm3": 6.2e+18, "conduction_bottom_at": "Γ", "distance_to_the_next_conduction_band_eV": 1.31, "hole_mass_mₑ": 2.4, "hole_masses_by_direction_mₑ": {"in the ab plane": 1.9, "along c": 5.5}, "hole_density_of_states_mass_mₑ": 3.7, "effective_density_of_valence_states_at_300_K_per_cm3": 1.8e+20, "valence_top_at": "K", "distance_to_the_next_valence_band_eV": 0.0}, "structure": {"cell": {"a": 6.282, "c": 12.116}, "sites": [["Ca", "12k", 0.4132, 0, 0.1232], ["Al", "2a", 0, 0, 0.25], ["N", "4d", "1/3", "2/3", 0], ["N", "6g", 0.7118, 0, 0.25]], "relaxed_in": "r²SCAN", "starting_structure": "a guess, made by putting other elements into another crystal's structure, and relaxing or resizing it with learned potentials"}, "ground_state": {"method": "r²SCAN", "program": "dft", "energy_above_hull_meV_per_atom": 8, "magnetic_order": "none"}, "notes_on_the_results": {"notes": ["The remaining notes are on the crystal's structure and ground state.", "At its size, the gap in r²SCAN is typically 20 to 40% too narrow, by our tests, and can be under half the real one."]}, "run_times": {"this_property": ["r²SCAN single point with band energies, 5 runs (24 atoms, 75 k-points): from 9 s (bands at 24 k-points) to 29 s (bands at 320 k-points) on 16 vCPUs (AMD EPYC), summing to 1.7 min.", "BoltzTraP2, band interpolation and Boltzmann transport (24 atoms, 13 bands, 122 irreducible k-points): 6 s on 4 vCPUs (AMD EPYC).", "Together these used 27 vCPU-minutes."]}}